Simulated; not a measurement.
{"material": "Pna2₁ MgSiN₂(100) on Pmn2₁ Cu₂CdGeS₄(110)", "family": "junctions of semiconductors and insulators", "design": {"substrate": "Cu2CdGeS4", "film": "MgSiN2", "fit": 1}, "method": "One abrupt interface between two stoichiometric slabs in vacuum, at 0 K, with the film strained to the substrate. Indices are on the axes of each space group's standard setting. Each crystal was relaxed beforehand in r²SCAN+rVV10 in VASP. The learned potential PET-MAD ranked its faces and endings, and with D3 chose the arrangement, and but for magnetic metals and some other magnets set the film's thinning and inner displacements and each slab's far face, which DFT holds as they are. r²SCAN+rVV10 in our DFT code (PAW, 480 eV, dipole correction) relaxed up to 6 Å on each side of the interface, and the same atoms of each slab alone, for up to three pairs of endings. The values are those of the pair with the highest work of separation less the cost of its two cuts, which is the potential's less what the bare slabs gain in DFT. Band edges are those of the unstrained bulk crystals in HSE06, plus any spin–orbit shift from r²SCAN in VASP, lined up by the atoms' potentials in each slab's middle, and followed to the interface along any field there.", "check_against_measurements": {"summary": "The valence offsets were compared with published measurements on 103 pairs, whatever face was measured, and the conduction offsets on 40, many of them derived from measured gaps. They were 0.91 and 0.93 eV off (root mean square). Half of the valence offsets were within 0.38 eV, but 19 missed by over 1 eV, and the worst by 3.9 eV. Sorted afterwards, those with a face that is said to be made neutral by a partly filled plane, or with a warning of a field, did no better than predicting no change, and those with a gap of over 6 eV were about 1.2 eV off. The work and the dipole are unchecked. About a fifth of the library was added after this comparison: most of its magnets, ordered alloys and semimetals, every crystal of over 24 atoms, and those with Pr, Nd or a noble gas.", "properties": {"valence offset": {"bar": "missed, with a mean error in a change of 0.92 eV, against a bar of 0.35 and 1.76 for predicting no change", "least_change_taken_as_resolved": "0.95 eV"}, "conduction offset": {"bar": "missed, with a mean error in a change of 0.70 eV, against a bar of 0.35 and 1.42 for predicting no change", "least_change_taken_as_resolved": "0.95 eV"}}}, "warnings": ["Nothing tests how far the two crystals would react in time, or whether this interface could be grown. Other faces, endings or oxygen contents can give very different values."], "substrate": {"formula": "Cu2CdGeS4", "space_group": "Pmn2_1", "lattice_lengths_A": [7.665, 6.509, 6.278], "face": "(110)", "cells_in_the_ending": 1, "outer_planes_before_relaxing": "CdS, CuS at 0.4 Å, CuS at 1.3 Å, GeS at 1.7 Å", "on_the_relaxed_bare_face": "each element's outermost atom lies at a depth of 0.0 Å for S, 0.6 Å for Cd, 1.0 Å for Cu and 1.7 Å for Ge", "hse06_gap_eV": 1.7, "r2scan_rvv10_gap_without_spin_orbit_coupling_eV": 0.82, "spin_orbit_coupling_included": true, "bare_ionisation_energy_eV": 5.58, "bare_electron_affinity_eV": 3.88}, "film": {"formula": "MgSiN2", "space_group": "Pna2_1", "lattice_lengths_A": [5.261, 6.445, 4.974], "face": "(100)", "cells_in_the_ending": 1, "outer_planes_before_relaxing": "MgSiN, N at 0.3 Å, MgSiN at 0.9 Å, N at 1.1 Å", "on_the_relaxed_bare_face": "each element's outermost atom lies at a depth of 0.0 Å for N, 0.0 Å for Mg and 0.6 Å for Si", "note": "The lattice lengths are the unstrained crystal's, and the bare levels the strained film's.", "hse06_gap_eV": 5.59, "r2scan_rvv10_gap_without_spin_orbit_coupling_eV": 4.77, "spin_orbit_coupling_included": false, "bare_ionisation_energy_eV": 6.36, "bare_electron_affinity_eV": 0.77}, "fit": "2 cells of MgSiN₂(100) on 1 of Cu₂CdGeS₄(110), with [010] along [001], in 63.1 Å² and 192 atoms; the film is strained by +1.1% and −2.6% in the plane and +1.0% along its normal", "values": {"valence_offset_eV": -1.51, "conduction_offset_eV": 2.38, "work_of_separation_J_per_m2": 0.91, "shortest_distance_across_A": 1.98, "interface_dipole_eV": -0.73, "alignment": "straddling (type I), with the lower conduction edge in Cu₂CdGeS₄ and the higher valence edge in Cu₂CdGeS₄"}, "standard_errors": {}, "definitions": {"valence_offset_eV": "The film's valence edge less the substrate's.", "conduction_offset_eV": "The film's conduction edge less the substrate's.", "work_of_separation_J_per_m2": "The energy to part the interface into two relaxed slabs, with the film still strained.", "shortest_distance_across_A": "The shortest distance between an atom of the substrate and one of the film.", "interface_dipole_eV": "How far joining raises the film's levels against the substrate's, from where a common vacuum level puts them."}, "search": ["the learned potential PET-MAD, with D3's dispersion, relaxed 32 placings, and has a work of separation of 0.99 J/m² for this one", "Cu₂CdGeS₄ ends, before relaxing and in one cell of its face, in CdS, CuS at 0.4 Å, CuS at 1.3 Å, GeS at 1.7 Å", "MgSiN₂ ends, before relaxing and in one cell of its face, in MgSiN, N at 0.3 Å, MgSiN at 0.9 Å, N at 1.1 Å"], "other_endings": [], "bonding": "shortest distance across 1.98 Å (N–Cu, the film's atom first); contacts within 1.17 times their covalent radii and 0.7 Å of both atoms' shortest: N–Cu 3.2 per nm² at 1.98–2.02 Å, N–Cd 1.6 per nm² at 2.20 Å, Si–S 1.6 per nm² at 2.32 Å, Mg–S 1.6 per nm² at 2.49 Å, Si–Cu 1.6 per nm² at 2.50 Å", "structure": {"cell_A": [[6.278, 0.0, 0.0], [0.0, 10.056, 0.0], [0.0, 0.0, 56.0]], "symbols": "Cd S S Cu Cu S Ge S S Ge S Cu Cu S S Cd Cd S S Cu Cu S Ge S S Ge S Cu Cu S S Cd Cd S S Cu Cu S Ge S S Ge S Cu Cu S S Cd Cd S S Cu Cu S Ge S S Ge S Cu Cu S S Cd Cd S S Cu Cu S Ge S S Ge S Cu Cu S S Cd N Mg Si N N Si Mg N N Mg Si N N Si Mg N N Mg Si N N Si Mg N N Mg Si N N Si Mg N N Mg Si N N Si Mg N N Mg Si N N Si Mg N N Mg Si N N Si Mg N N Mg Si N N Si Mg N N Mg Si N N Si Mg N N Mg Si N N Si Mg N N Mg Si N N Si Mg N N Mg Si N N Si Mg N N Mg Si N N Si Mg N N Mg Si N N Si Mg N", "substrate_atoms": 80, "positions_from_the_learned_potential_A": [[6.04, 6.88, 7.4], [3.68, 6.53, 6.76], [0.93, 9.05, 7.26], [3.03, 8.42, 7.74], [5.99, 3.12, 8.61], [3.92, 3.09, 7.92], [3.19, 5.1, 8.42], [0.92, 5.0, 8.54], [4.12, 9.8, 9.07], [0.09, 9.66, 9.22], [0.98, 1.6, 9.59], [3.28, 1.81, 9.66], [0.02, 6.04, 10.38], [4.01, 5.83, 10.4], [0.64, 8.2, 10.85], [3.19, 8.2, 10.84], [0.04, 2.45, 11.8], [3.79, 2.43, 11.78], [0.89, 4.8, 12.15], [3.16, 4.6, 12.15], [0.02, 8.99, 12.91], [4.03, 9.02, 13.11], [3.2, 1.02, 13.42], [0.96, 0.9, 13.56], [4.1, 5.56, 14.0], [0.06, 5.44, 14.13], [0.89, 7.5, 14.44], [3.16, 7.53, 14.65], [0.02, 1.86, 15.4], [4.03, 1.66, 15.4], [0.65, 4.04, 15.78], [3.19, 4.03, 15.8], [0.05, 8.27, 16.72], [3.78, 8.26, 16.73], [0.89, 0.59, 17.11], [3.16, 0.38, 17.12], [0.02, 4.77, 17.87], [4.03, 4.8, 18.07], [3.2, 6.86, 18.38], [0.96, 6.75, 18.52], [4.1, 1.34, 18.96], [0.06, 1.23, 19.09], [0.89, 3.29, 19.4], [3.16, 3.32, 19.61], [0.02, 7.71, 20.36], [4.03, 7.5, 20.36], [0.65, 9.88, 20.74], [3.19, 9.87, 20.76], [0.05, 4.06, 21.68], [3.78, 4.05, 21.69], [0.89, 6.43, 22.07], [3.16, 6.22, 22.08], [0.02, 0.56, 22.83], [4.03, 0.59, 23.04], [3.2, 2.65, 23.35], [0.96, 2.53, 23.48], [4.1, 7.19, 23.92], [0.06, 7.07, 24.05], [0.89, 9.13, 24.36], [3.16, 9.16, 24.57], [0.02, 3.49, 25.32], [4.03, 3.28, 25.32], [0.64, 5.71, 25.71], [3.16, 5.61, 25.64], [0.13, 9.89, 26.69], [3.85, 9.95, 26.61], [0.86, 2.27, 27.06], [3.15, 2.04, 27.17], [0.11, 6.59, 27.76], [4.1, 6.28, 27.86], [3.41, 8.32, 28.1], [1.21, 8.52, 28.6], [3.98, 3.1, 29.05], [6.27, 3.25, 28.89], [0.87, 5.18, 29.35], [2.91, 4.87, 30.27], [0.56, 9.49, 30.58], [4.6, 8.81, 29.89], [0.63, 1.91, 30.54], [3.34, 0.93, 30.21], [5.39, 7.6, 49.24], [5.27, 5.61, 49.2], [2.07, 5.68, 48.66], [1.95, 7.29, 48.9], [0.7, 4.77, 48.43], [0.46, 3.0, 48.37], [3.73, 3.01, 48.29], [3.54, 5.09, 48.09], [0.39, 7.64, 46.6], [0.52, 5.52, 46.43], [3.71, 5.58, 46.37], [3.87, 7.3, 46.29], [5.08, 4.77, 45.74], [5.27, 3.04, 45.65], [2.11, 3.01, 45.56], [2.3, 5.11, 45.44], [5.44, 7.62, 43.96], [5.24, 5.52, 43.84], [2.12, 5.57, 43.75], [1.95, 7.3, 43.64], [0.73, 4.78, 43.1], [0.55, 3.05, 42.99], [3.71, 3.0, 42.9], [3.51, 5.11, 42.77], [0.36, 7.62, 41.31], [0.57, 5.52, 41.18], [3.69, 5.57, 41.09], [3.87, 7.29, 40.98], [5.09, 4.78, 40.44], [5.26, 3.05, 40.34], [2.1, 3.01, 40.24], [2.3, 5.11, 40.12], [5.44, 7.62, 38.65], [5.24, 5.52, 38.52], [2.12, 5.57, 38.43], [1.95, 7.3, 38.33], [0.73, 4.78, 37.79], [0.55, 3.05, 37.68], [3.71, 3.0, 37.58], [3.51, 5.11, 37.46], [0.37, 7.62, 35.98], [0.55, 5.51, 35.85], [3.69, 5.56, 35.77], [3.88, 7.29, 35.69], [5.07, 4.78, 35.1], [5.25, 3.06, 35.03], [2.12, 3.07, 35.01], [2.29, 5.17, 34.81], [5.39, 7.6, 33.31], [5.23, 5.49, 33.09], [2.15, 5.5, 33.05], [1.97, 7.27, 32.95], [0.72, 4.71, 32.55], [0.6, 3.06, 32.54], [3.69, 3.07, 32.33], [3.52, 5.09, 32.12], [5.39, 2.58, 49.24], [5.27, 0.58, 49.2], [2.07, 0.65, 48.66], [1.95, 2.26, 48.9], [0.7, 9.8, 48.43], [0.46, 8.03, 48.37], [3.73, 8.04, 48.29], [3.54, 0.06, 48.09], [0.39, 2.61, 46.6], [0.52, 0.5, 46.43], [3.71, 0.55, 46.37], [3.87, 2.27, 46.29], [5.08, 9.8, 45.74], [5.27, 8.07, 45.65], [2.11, 8.04, 45.56], [2.3, 0.08, 45.44], [5.44, 2.59, 43.96], [5.24, 0.49, 43.84], [2.12, 0.54, 43.75], [1.95, 2.27, 43.64], [0.73, 9.81, 43.1], [0.55, 8.08, 42.99], [3.71, 8.03, 42.9], [3.51, 0.08, 42.77], [0.36, 2.6, 41.31], [0.57, 0.49, 41.18], [3.69, 0.54, 41.09], [3.87, 2.27, 40.98], [5.09, 9.81, 40.44], [5.26, 8.08, 40.34], [2.1, 8.03, 40.24], [2.3, 0.08, 40.12], [5.44, 2.59, 38.65], [5.24, 0.49, 38.52], [2.12, 0.54, 38.43], [1.95, 2.27, 38.33], [0.73, 9.81, 37.79], [0.55, 8.08, 37.68], [3.71, 8.03, 37.58], [3.51, 0.08, 37.46], [0.36, 2.6, 36.0], [0.56, 0.5, 35.89], [3.67, 0.53, 35.78], [3.86, 2.26, 35.68], [5.08, 9.81, 35.13], [5.24, 8.09, 35.05], [2.14, 7.98, 34.96], [2.27, 0.04, 34.86], [5.43, 2.57, 33.35], [5.23, 0.52, 33.21], [2.18, 0.55, 33.19], [1.98, 2.27, 33.14], [0.73, 9.8, 32.54], [0.58, 8.13, 32.66], [3.68, 8.12, 32.1], [3.52, 0.16, 32.27]], "relaxed_positions_A": [[6.04, 6.88, 7.4], [3.68, 6.53, 6.76], [0.93, 9.05, 7.26], [3.03, 8.42, 7.74], [5.99, 3.12, 8.61], [3.92, 3.09, 7.92], [3.19, 5.1, 8.42], [0.92, 5.0, 8.54], [4.12, 9.8, 9.07], [0.09, 9.66, 9.22], [0.98, 1.6, 9.59], [3.28, 1.81, 9.66], [0.02, 6.04, 10.38], [4.01, 5.83, 10.4], [0.64, 8.2, 10.85], [3.19, 8.2, 10.84], [0.04, 2.45, 11.8], [3.79, 2.43, 11.78], [0.89, 4.8, 12.15], [3.16, 4.6, 12.15], [0.02, 8.99, 12.91], [4.03, 9.02, 13.11], [3.2, 1.02, 13.42], [0.96, 0.9, 13.56], [4.1, 5.56, 14.0], [0.06, 5.44, 14.13], [0.89, 7.5, 14.44], [3.16, 7.53, 14.65], [0.02, 1.86, 15.4], [4.03, 1.66, 15.4], [0.65, 4.04, 15.78], [3.19, 4.03, 15.8], [0.05, 8.27, 16.72], [3.78, 8.26, 16.73], [0.89, 0.59, 17.11], [3.16, 0.38, 17.12], [0.02, 4.77, 17.87], [4.03, 4.8, 18.07], [3.2, 6.86, 18.38], [0.96, 6.75, 18.52], [4.1, 1.34, 18.96], [0.06, 1.23, 19.09], [0.89, 3.29, 19.4], [3.16, 3.32, 19.61], [0.02, 7.71, 20.36], [4.03, 7.5, 20.36], [0.65, 9.88, 20.74], [3.19, 9.87, 20.76], [0.05, 4.06, 21.68], [3.78, 4.05, 21.69], [0.89, 6.43, 22.07], [3.16, 6.22, 22.08], [0.02, 0.56, 22.83], [4.03, 0.59, 23.04], [3.2, 2.65, 23.35], [0.96, 2.53, 23.48], [4.1, 7.19, 23.92], [0.06, 7.07, 24.05], [0.89, 9.13, 24.36], [3.16, 9.16, 24.57], [0.02, 3.49, 25.32], [4.03, 3.28, 25.32], [0.64, 5.7, 25.71], [3.14, 5.61, 25.63], [0.12, 9.88, 26.68], [3.84, 9.94, 26.61], [0.86, 2.26, 27.05], [3.15, 2.08, 27.15], [0.11, 6.59, 27.76], [4.09, 6.26, 27.85], [3.4, 8.31, 28.09], [1.2, 8.51, 28.6], [3.99, 3.09, 29.07], [6.28, 3.24, 28.89], [0.87, 5.17, 29.35], [2.93, 4.88, 30.26], [0.54, 9.53, 30.59], [4.61, 8.78, 29.89], [0.64, 1.9, 30.55], [3.35, 0.91, 30.23], [5.38, 7.61, 49.27], [5.27, 5.61, 49.22], [2.06, 5.68, 48.68], [1.94, 7.3, 48.92], [0.7, 4.77, 48.46], [0.45, 3.01, 48.4], [3.72, 3.01, 48.31], [3.53, 5.09, 48.11], [0.39, 7.64, 46.63], [0.52, 5.53, 46.46], [3.7, 5.58, 46.39], [3.86, 7.3, 46.32], [5.07, 4.78, 45.76], [5.27, 3.04, 45.68], [2.11, 3.01, 45.59], [2.3, 5.11, 45.46], [5.43, 7.62, 43.99], [5.24, 5.52, 43.86], [2.12, 5.57, 43.77], [1.94, 7.3, 43.66], [0.73, 4.78, 43.12], [0.54, 3.06, 43.02], [3.7, 3.01, 42.92], [3.5, 5.11, 42.79], [0.36, 7.63, 41.33], [0.56, 5.52, 41.21], [3.68, 5.57, 41.11], [3.86, 7.3, 41.01], [5.08, 4.79, 40.46], [5.26, 3.06, 40.36], [2.1, 3.01, 40.27], [2.3, 5.11, 40.14], [5.43, 7.62, 38.67], [5.24, 5.52, 38.55], [2.12, 5.57, 38.46], [1.94, 7.3, 38.35], [0.73, 4.78, 37.81], [0.54, 3.06, 37.7], [3.7, 3.01, 37.61], [3.5, 5.11, 37.48], [0.36, 7.62, 36.0], [0.54, 5.52, 35.87], [3.68, 5.57, 35.78], [3.88, 7.3, 35.71], [5.06, 4.79, 35.12], [5.24, 3.06, 35.05], [2.12, 3.08, 35.01], [2.29, 5.17, 34.82], [5.39, 7.6, 33.33], [5.23, 5.49, 33.1], [2.15, 5.51, 33.06], [1.97, 7.28, 32.96], [0.71, 4.71, 32.58], [0.6, 3.05, 32.56], [3.69, 3.06, 32.3], [3.51, 5.08, 32.13], [5.38, 2.58, 49.27], [5.27, 0.59, 49.22], [2.06, 0.66, 48.68], [1.94, 2.27, 48.92], [0.7, 9.8, 48.46], [0.45, 8.03, 48.4], [3.72, 8.04, 48.31], [3.53, 0.06, 48.11], [0.39, 2.62, 46.63], [0.52, 0.5, 46.46], [3.7, 0.56, 46.39], [3.86, 2.27, 46.32], [5.07, 9.8, 45.76], [5.27, 8.07, 45.68], [2.11, 8.04, 45.59], [2.3, 0.08, 45.46], [5.43, 2.6, 43.99], [5.24, 0.49, 43.86], [2.12, 0.54, 43.77], [1.94, 2.27, 43.66], [0.73, 9.81, 43.12], [0.54, 8.08, 43.02], [3.7, 8.03, 42.92], [3.5, 0.09, 42.79], [0.36, 2.6, 41.33], [0.56, 0.49, 41.21], [3.68, 0.54, 41.11], [3.86, 2.27, 41.01], [5.08, 9.81, 40.46], [5.26, 8.08, 40.36], [2.1, 8.04, 40.27], [2.3, 0.08, 40.14], [5.43, 2.6, 38.67], [5.24, 0.49, 38.55], [2.12, 0.54, 38.46], [1.94, 2.27, 38.35], [0.73, 9.81, 37.81], [0.54, 8.08, 37.7], [3.7, 8.03, 37.61], [3.5, 0.09, 37.48], [0.36, 2.61, 36.02], [0.55, 0.5, 35.9], [3.67, 0.53, 35.8], [3.86, 2.27, 35.7], [5.08, 9.81, 35.14], [5.24, 8.09, 35.06], [2.14, 7.99, 34.97], [2.27, 0.04, 34.88], [5.42, 2.56, 33.36], [5.22, 0.52, 33.21], [2.18, 0.55, 33.21], [1.98, 2.27, 33.15], [0.73, 9.8, 32.58], [0.57, 8.13, 32.66], [3.68, 8.1, 32.1], [3.52, 0.14, 32.29]], "largest_force_eV_per_A": 0.065}, "run_times": ["structure search with the learned potential PET-MAD and D3 (192 atoms): 796 s on 16 vCPUs (AMD EPYC).", "r²SCAN+rVV10 potentials and edges of a bulk crystal in our DFT code, 2 runs (16 atoms): 6 to 12 s each on 16 vCPUs (AMD EPYC).", "HSE06 band edges of a bulk crystal in our DFT code, 2 runs (16 atoms): 14 to 16 s each on 16 vCPUs (AMD EPYC).", "r²SCAN+rVV10 relaxation of a slab in our DFT code, 3 runs (80 to 192 atoms): 75 to 467 s each on 16 vCPUs (AMD EPYC).", "r²SCAN+rVV10 single point of a slab in our DFT code, 3 runs (80 to 192 atoms): 22 to 232 s each on 16 vCPUs (AMD EPYC)."]}